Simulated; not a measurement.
{"material": "6H SiC(0001)B on I4₁/amd GdVO₄(110)", "family": "junctions of semiconductors and insulators", "design": {"substrate": "GdVO4", "film": "SiC 6H", "fit": 1}, "method": "One abrupt interface between two stoichiometric slabs in vacuum, at 0 K, with the film strained to the substrate. Indices are on the axes of each space group's standard setting. Each crystal was relaxed beforehand in r²SCAN+rVV10 in VASP. The learned potential PET-MAD ranked its faces and endings, and with D3 chose the arrangement, and but for magnetic metals and some other magnets set the film's thinning and inner displacements and each slab's far face, which DFT holds as they are. r²SCAN+rVV10 in our DFT code (PAW, 480 eV, dipole correction) relaxed up to 6 Å on each side of the interface, and the same atoms of each slab alone, for up to three pairs of endings. The values are those of the pair whose joined cell has the lowest energy in that DFT, once their unlike far faces are allowed for. The joined cells have the same atoms, and what one far face costs more than another is taken from single points of the same method, on slabs as wide as one repeat of the ending, which have those far faces, as the potential relaxed them, under the same top. Band edges are those of the unstrained bulk crystals in HSE06, plus any spin–orbit shift, lined up by the atoms' potentials in each slab's middle, and followed to the interface along any field there. The spin–orbit shifts of GdVO₄ are from r²SCAN in VASP.", "check_against_measurements": {"summary": "The valence offsets were compared with published measurements on 103 pairs, whatever face was measured, and the conduction offsets on 40, many of them derived from measured gaps. They were 0.91 and 0.93 eV off (root mean square). Half of the valence offsets were within 0.38 eV, but 19 missed by over 1 eV, and the worst by 3.9 eV. Sorted afterwards, those with a face that is said to be made neutral by a partly filled plane, or with a warning of a field, did no better than predicting no change, and those with a gap of over 6 eV were about 1.2 eV off. The work and the dipole are unchecked. About a fifth of the library was added after this comparison: most of its magnets, ordered alloys and semimetals, every crystal of over 24 atoms, and those with Pr, Nd or a noble gas.", "properties": {"valence offset": {"bar": "missed, with a mean error in a change of 0.92 eV, against a bar of 0.35 and 1.76 for predicting no change", "least_change_taken_as_resolved": "0.95 eV"}, "conduction offset": {"bar": "missed, with a mean error in a change of 0.70 eV, against a bar of 0.35 and 1.42 for predicting no change", "least_change_taken_as_resolved": "0.95 eV"}}}, "known_limit": "Where our DFT code holds a lanthanide's 4f shell in the core, it uses pslibrary's PAW files with an added f projector. That projector was set by agreement with VASP, so a repeat in VASP isn't wholly independent. Our DFT code often warns that a k-mesh, which is shifted off Γ, lacks the crystal's symmetry. For 107 bulk crystals with that warning, the HSE06 gaps were within 0.1 eV of VASP's. Its effect on the slabs is untested.", "warnings": ["The 4f electrons of Gd are held in the core, as for a trivalent atom, by pslibrary's PAW files with an added f projector that was set by agreement with VASP.", "Nothing tests how far the two crystals would react in time, or whether this interface could be grown. Other faces, endings or oxygen contents can give very different values."], "caution": "Some of these results are doubtful; see the notes after them.", "substrate": {"formula": "GdVO4", "space_group": "I4_1/amd", "lattice_lengths_A": [7.159, 7.159, 6.317], "face": "(110)", "cells_in_the_ending": 1, "outer_planes_before_relaxing": "O₂, GdV at 0.9 Å, O₂ at 1.9 Å, O₂ at 2.5 Å", "on_the_relaxed_bare_face": "each element's outermost atom lies at a depth of 0.0 Å for O, 0.9 Å for V and 1.1 Å for Gd", "hse06_gap_eV": 4.46, "r2scan_rvv10_gap_without_spin_orbit_coupling_eV": 3.31, "spin_orbit_coupling_included": true, "bare_ionisation_energy_eV": 8.73, "bare_electron_affinity_eV": 4.27}, "film": {"formula": "SiC", "space_group": "P6_3mc (6H)", "lattice_lengths_A": [3.074, 3.074, 15.086], "face": "(0001)B", "cells_in_the_ending": 4, "outer_planes_before_relaxing": "Si, C₄ at 1.9 Å, Si₄ at 2.5 Å", "on_the_relaxed_bare_face": "each element's outermost atom lies at a depth of 0.0 Å for Si and 0.9 Å for C", "note": "The lattice lengths are the unstrained crystal's, and the bare levels the strained film's.", "hse06_gap_eV": 2.91, "r2scan_rvv10_gap_without_spin_orbit_coupling_eV": 2.36, "spin_orbit_coupling_included": false, "bare_ionisation_energy_eV": 5.62, "bare_electron_affinity_eV": 2.71}, "fit": "4 cells of SiC(0001)B on 1 of GdVO₄(110), with [2-1-10] along [1-1-1], in 32.0 Å² and 120 atoms; the film is strained by +2.7% and −4.9% in the plane and +0.3% along its normal", "values": {"valence_offset_eV": 3.12, "conduction_offset_eV": 1.57, "work_of_separation_J_per_m2": 1.44, "shortest_distance_across_A": 1.65, "interface_dipole_eV": 0.01, "alignment": "staggered (type II), with the lower conduction edge in GdVO₄ and the higher valence edge in SiC"}, "standard_errors": {"work_of_separation_J_per_m2": 0.01, "valence_offset_eV": 0.13, "conduction_offset_eV": 0.13, "interface_dipole_eV": 0.13}, "definitions": {"valence_offset_eV": "The film's valence edge less the substrate's.", "conduction_offset_eV": "The film's conduction edge less the substrate's.", "work_of_separation_J_per_m2": "The energy to part the interface into two relaxed slabs, with the film still strained.", "shortest_distance_across_A": "The shortest distance between an atom of the substrate and one of the film.", "interface_dipole_eV": "How far joining raises the film's levels against the substrate's, from where a common vacuum level puts them.", "standard_errors": "Rough allowances for tied endings, a field in a slab, charge in r²SCAN's bands or a semimetal's gap on the k-mesh. They aren't statistical, and leave out the method's own error."}, "search": ["the learned potential PET-MAD, with D3's dispersion, relaxed 30 placings of 3 pairs of endings, and has a work of separation of 1.61 J/m² for this one", "GdVO₄ ends, before relaxing and in one cell of its face, in O₂, GdV at 0.9 Å, O₂ at 1.9 Å, O₂ at 2.5 Å", "SiC(0001)B is made neutral by a partly filled outer plane, and ends, before relaxing and in 4 cells of its face, in Si, C₄ at 1.9 Å, Si₄ at 2.5 Å", "the potential has no spin, and was given Y in place of Gd"], "other_endings": ["in the same DFT with SiC ending in another arrangement of the same planes, which ranks 0.00 J/m² behind: valence offset +3.06 eV, conduction offset +1.51 eV, dipole +0.01 eV and work of separation 1.46 J/m², with a bare ionisation energy of 5.68 eV for SiC and Si–O nearest across (its joined cell's furthest atom, of Si, moved 1.35 Å; less sure, for a field in a slab, next to no gap in the joined cell, states deep in a bare slab's gap, a rearranged joined cell and a rearranged bare slab)", "in the same DFT with SiC ending in C₃, Si₄ at 0.6 Å, C₄ at 2.5 Å, which ranks 0.50 J/m² behind: valence offset +2.25 eV, conduction offset +0.70 eV, dipole +0.57 eV and work of separation 1.89 J/m², with a bare ionisation energy of 7.05 eV for SiC and C–O nearest across (its joined cell's furthest atom, of O, moved 0.33 Å; less sure, for a field in a slab and states deep in a bare slab's gap)", "another pair of endings ties with the first in this ranking, so its values could have come first"], "bonding": "shortest distance across 1.65 Å (Si–O, the film's atom first); contacts within 1.17 times their covalent radii and 0.7 Å of both atoms' shortest: Si–O 6.3 per nm² at 1.65 Å, C–V 3.1 per nm² at 2.31 Å, C–Gd 3.1 per nm² at 2.71 Å", "structure": {"cell_A": [[5.967, 0.0, 0.0], [-2.623, 5.359, 0.0], [0.0, 0.0, 56.0]], "symbols": "O O Gd V O O O O Gd V O O O O Gd V O O O O Gd V O O O O Gd V O O O O Gd V O O O O Gd V O O O O Gd V O O Si Si Si C C C C Si Si Si Si C C C C Si Si Si Si C C C C Si Si Si Si C C C C Si Si Si Si C C C C Si Si Si Si C C C C Si Si Si Si C C C C Si Si Si Si C C C C Si Si Si Si C C C C Si", "substrate_atoms": 48, "positions_from_the_learned_potential_A": [[4.64, 1.23, 7.18], [-1.29, 4.13, 7.18], [2.98, 0.0, 8.27], [-1.31, 2.68, 8.05], [3.22, 2.31, 8.99], [0.12, 3.05, 9.0], [1.38, 0.43, 9.74], [1.96, 4.94, 9.75], [1.67, 2.68, 10.61], [-0.0, 0.0, 10.66], [-0.2, 1.41, 11.58], [3.54, 3.94, 11.57], [0.55, 3.94, 12.21], [2.79, 1.42, 12.2], [-1.31, 2.68, 13.13], [2.98, -0.0, 13.13], [-1.01, 4.93, 14.06], [4.35, 0.43, 14.06], [3.04, 3.11, 14.73], [0.3, 2.25, 14.73], [0.0, 0.0, 15.66], [1.67, 2.68, 15.66], [1.46, 4.1, 16.59], [1.88, 1.26, 16.59], [4.87, 1.26, 17.26], [-1.52, 4.1, 17.26], [2.98, -0.0, 18.19], [-1.31, 2.68, 18.19], [3.29, 2.25, 19.13], [0.06, 3.11, 19.13], [1.37, 0.43, 19.8], [1.98, 4.93, 19.8], [1.67, 2.68, 20.73], [0.0, -0.0, 20.73], [-0.19, 1.43, 21.67], [3.54, 3.93, 21.66], [0.6, 3.95, 22.34], [2.74, 1.44, 22.33], [-1.28, 2.68, 23.22], [2.95, 0.01, 23.22], [-1.1, 4.85, 24.04], [4.36, 0.54, 24.07], [3.16, 3.06, 25.14], [0.33, 2.22, 25.11], [5.91, 0.06, 25.59], [1.8, 2.61, 26.02], [1.26, 4.38, 26.14], [2.08, 0.76, 26.17], [0.68, 2.22, 48.82], [-0.58, 4.84, 48.8], [2.32, 4.85, 48.82], [2.2, 3.1, 48.52], [-0.78, 3.12, 48.52], [0.53, 0.42, 48.55], [3.49, 0.41, 48.52], [2.16, 3.13, 46.63], [-0.83, 3.12, 46.64], [0.49, 0.45, 46.55], [3.47, 0.46, 46.64], [2.0, 1.37, 46.0], [4.98, 1.37, 46.0], [3.67, 4.04, 46.0], [0.69, 4.05, 45.98], [2.03, 1.35, 44.1], [5.01, 1.35, 44.1], [3.7, 4.03, 44.1], [0.71, 4.03, 44.1], [2.18, 3.12, 43.46], [-0.8, 3.12, 43.46], [0.51, 0.44, 43.46], [3.49, 0.44, 43.46], [2.19, 3.11, 41.58], [-0.79, 3.11, 41.58], [0.52, 0.43, 41.58], [3.5, 0.43, 41.58], [3.66, 2.2, 40.94], [0.67, 2.2, 40.94], [-0.64, 4.87, 40.94], [2.35, 4.87, 40.94], [3.67, 2.19, 39.06], [0.69, 2.19, 39.06], [-0.62, 4.87, 39.06], [2.36, 4.87, 39.06], [2.16, 1.27, 38.42], [5.14, 1.27, 38.42], [3.83, 3.95, 38.42], [0.85, 3.95, 38.42], [2.14, 1.28, 36.53], [5.12, 1.28, 36.53], [3.81, 3.96, 36.53], [0.83, 3.96, 36.53], [3.65, 2.2, 35.89], [0.67, 2.2, 35.89], [-0.64, 4.88, 35.89], [2.34, 4.88, 35.89], [3.64, 2.21, 34.01], [0.66, 2.21, 34.01], [-0.65, 4.89, 34.01], [2.33, 4.89, 34.01], [2.18, 3.12, 33.38], [-0.81, 3.12, 33.38], [0.5, 0.44, 33.38], [3.49, 0.44, 33.38], [2.17, 3.12, 31.52], [-0.85, 3.14, 31.49], [0.45, 0.46, 31.47], [3.47, 0.48, 31.48], [1.97, 1.37, 30.89], [4.97, 1.41, 30.8], [3.65, 4.05, 30.84], [0.7, 4.04, 30.96], [1.96, 1.33, 29.01], [5.01, 1.42, 28.81], [3.67, 4.06, 28.88], [0.81, 3.96, 29.14], [2.19, 3.02, 28.3], [-0.72, 3.34, 28.24], [0.46, 0.44, 28.3], [3.47, 0.38, 28.51], [0.06, 4.93, 27.1]], "relaxed_positions_A": [[4.64, 1.23, 7.18], [-1.29, 4.13, 7.18], [2.98, 0.0, 8.27], [-1.31, 2.68, 8.05], [3.22, 2.31, 8.99], [0.12, 3.05, 9.0], [1.38, 0.43, 9.74], [1.96, 4.94, 9.75], [1.67, 2.68, 10.61], [-0.0, 0.0, 10.66], [-0.2, 1.41, 11.58], [3.54, 3.94, 11.57], [0.55, 3.94, 12.21], [2.79, 1.42, 12.2], [-1.31, 2.68, 13.13], [2.98, 0.0, 13.13], [-1.01, 4.93, 14.06], [4.35, 0.43, 14.06], [3.04, 3.11, 14.73], [0.3, 2.25, 14.73], [0.0, 0.0, 15.66], [1.67, 2.68, 15.66], [1.46, 4.1, 16.59], [1.88, 1.26, 16.59], [4.87, 1.26, 17.26], [-1.52, 4.1, 17.26], [2.98, 0.0, 18.19], [-1.31, 2.68, 18.19], [3.29, 2.25, 19.13], [0.06, 3.11, 19.13], [1.37, 0.43, 19.8], [1.98, 4.93, 19.8], [1.67, 2.68, 20.73], [0.0, 0.0, 20.73], [-0.21, 1.42, 21.66], [3.56, 3.94, 21.65], [0.59, 3.95, 22.34], [2.73, 1.44, 22.33], [-1.27, 2.68, 23.29], [2.94, 0.02, 23.24], [-1.11, 4.88, 24.06], [4.35, 0.52, 24.08], [3.17, 3.07, 25.17], [0.32, 2.22, 25.12], [5.89, 0.07, 25.67], [1.8, 2.62, 26.05], [1.22, 4.36, 26.12], [2.09, 0.79, 26.16], [0.68, 2.21, 48.84], [-0.58, 4.82, 48.82], [2.32, 4.84, 48.84], [2.2, 3.09, 48.54], [-0.78, 3.11, 48.54], [0.53, 0.41, 48.57], [3.49, 0.4, 48.54], [2.16, 3.11, 46.65], [-0.83, 3.11, 46.66], [0.49, 0.43, 46.57], [3.47, 0.44, 46.66], [2.01, 1.35, 46.01], [4.98, 1.35, 46.02], [3.67, 4.03, 46.01], [0.69, 4.03, 46.0], [2.03, 1.34, 44.12], [5.01, 1.34, 44.12], [3.7, 4.02, 44.12], [0.71, 4.02, 44.12], [2.18, 3.1, 43.47], [-0.8, 3.1, 43.47], [0.51, 0.42, 43.47], [3.49, 0.42, 43.47], [2.19, 3.09, 41.59], [-0.79, 3.09, 41.59], [0.52, 0.41, 41.59], [3.5, 0.41, 41.59], [3.66, 2.18, 40.96], [0.67, 2.18, 40.96], [-0.64, 4.86, 40.96], [2.35, 4.86, 40.96], [3.67, 2.17, 39.08], [0.69, 2.17, 39.08], [-0.62, 4.85, 39.08], [2.36, 4.85, 39.08], [2.16, 1.26, 38.44], [5.14, 1.26, 38.44], [3.83, 3.94, 38.44], [0.85, 3.94, 38.44], [2.14, 1.27, 36.55], [5.12, 1.27, 36.55], [3.81, 3.95, 36.55], [0.83, 3.95, 36.55], [3.65, 2.18, 35.91], [0.67, 2.18, 35.91], [-0.64, 4.86, 35.91], [2.34, 4.86, 35.91], [3.64, 2.19, 34.03], [0.66, 2.19, 34.03], [-0.65, 4.87, 34.03], [2.33, 4.87, 34.03], [2.18, 3.11, 33.39], [-0.81, 3.11, 33.39], [0.51, 0.43, 33.39], [3.49, 0.43, 33.39], [2.17, 3.11, 31.54], [-0.85, 3.12, 31.51], [0.46, 0.45, 31.48], [3.47, 0.46, 31.49], [1.98, 1.35, 30.9], [4.97, 1.4, 30.81], [3.65, 4.03, 30.85], [0.7, 4.02, 30.96], [2.0, 1.3, 29.02], [5.04, 1.41, 28.83], [3.69, 4.04, 28.91], [0.83, 3.95, 29.14], [2.2, 3.01, 28.3], [-0.71, 3.32, 28.25], [0.49, 0.42, 28.3], [3.5, 0.36, 28.5], [0.03, 4.92, 27.12]], "largest_force_eV_per_A": 0.037}, "notes_on_the_results": {"warnings": ["The slab of SiC carries a field, by which its levels are put 0.87 eV higher at the interface than in its middle. The values are less sure for that.", "Alone, the slab of SiC has states deep in its gap, as a face that isn't fully reconstructed does. Its bare levels, the dipole and the work may therefore be far from a real surface's, and so may the line-up where the crystals hardly bond.", "The joined cell has next to no gap in r²SCAN, so the offsets depend on how the states there are filled.", "The joined cell has rearranged, moving an atom of Si in SiC by 1.4 Å, and another search could end elsewhere.", "Alone, the slab of SiC has rearranged, moving an atom of Si by 1.9 Å. Its bare levels are that slab's, and the work is measured against it.", "The comparison with measurements ranked the pairs of endings by their works of separation less the learned potential's costs of cutting their faces, and wasn't repeated with this ranking."]}, "run_times": ["structure search with the learned potential PET-MAD and D3 (120 atoms): 337 s on 16 vCPUs (AMD EPYC).", "r²SCAN+rVV10 potentials and edges of a bulk crystal in our DFT code (12 atoms): 6 s on 16 vCPUs (AMD EPYC).", "HSE06 band edges of a bulk crystal in our DFT code (12 atoms): 31 s on 16 vCPUs (AMD EPYC).", "r²SCAN+rVV10 potentials and edges of a bulk crystal in our DFT code (12 atoms): 10 s on 16 vCPUs (AMD EPYC).", "HSE06 band edges of a bulk crystal in our DFT code (12 atoms): 13 s on 16 vCPUs (Intel Xeon).", "r²SCAN+rVV10 relaxation of a slab in our DFT code, 4 runs (48 to 120 atoms): 122 to 3,755 s each on 16 vCPUs (AMD EPYC, Intel Xeon).", "r²SCAN+rVV10 single point of a slab in our DFT code, 4 runs (48 to 120 atoms): 40 to 1,278 s each on 16 vCPUs (AMD EPYC, Intel Xeon).", "r²SCAN+rVV10 relaxation of a slab in our DFT code, 3 runs (72 atoms): 71 to 148 s each on 16 vCPUs (AMD EPYC, Intel Xeon).", "r²SCAN+rVV10 single point of a slab in our DFT code, 3 runs (72 atoms): 21 to 33 s each on 16 vCPUs (AMD EPYC).", "r²SCAN+rVV10 single points of two or three slabs that differ in their far faces, for the ranking, in our DFT code, 2 runs (72 to 120 atoms): 282 to 445 s each on 16 vCPUs (Intel Xeon).", "HSE06 band edges of GdVO₄, at listed points and over the zone, in our DFT code (12 atoms): 28 s on 16 vCPUs (Intel Xeon).", "HSE06 band edges of SiC, at listed points and over the zone, in our DFT code (12 atoms): 10 s on 16 vCPUs (AMD EPYC)."]}